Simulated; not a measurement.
{"formula": "Sc2TiPd5", "space_group": "Pbam", "property": "Bader charges", "method": {"name": "r²SCAN, with Bader's analysis of the density", "program": "our DFT code", "known_error": "In our tests on over 100 crystals, our DFT code's and VASP's mean charges of an element differed by 0.01 e in the median, and by about 0.3 e at most, in perchlorates, where our DFT code's match a calculation with all the electrons."}, "notes": ["Sites are numbered by element in the order of the structure's list, and are given only where an element's atoms differ by 0.05 e or more.", "A Bader charge is not an oxidation state: in a salt it's usually smaller, and in an alloy it also counts how the atoms share the space.", "Our own script averages the atoms' charges, and gives any maximum of the density on a bond between two like atoms of a non-metal or metalloid to those atoms.", "Electrons between the atoms, as in an electride, count as an atom's unless the density has a maximum there."], "values": {"mean_charges_e": {"Sc": 1.64, "Ti": 1.49, "Pd": -0.95}, "charges_of_unlike_sites_e": {"Pd1": -0.98, "Pd2": -1.07, "Pd3": -0.83}, "mean_basin_volumes_Å3": {"Sc": 10.1, "Ti": 10.0, "Pd": 19.9}}, "structure": {"cell": {"a": 5.558, "b": 10.914, "c": 4.281}, "sites": [["Sc", "4g", 0.1641, 0.3558, 0], ["Ti", "2b", 0, 0, 0.5], ["Pd", "2d", 0, 0.5, 0.5], ["Pd", "4g", 0.1733, 0.1031, 0], ["Pd", "4h", 0.094, 0.7557, 0.5]], "relaxed_in": "r²SCAN", "starting_structure": "a guess, made by putting other elements into another crystal's structure, and relaxing or resizing it with learned potentials"}, "ground_state": {"method": "r²SCAN", "program": "our DFT code", "energy_above_hull_meV_per_atom": 7, "magnetic_order": "none"}, "run_times": {"this_property": ["Our DFT code, r²SCAN single point with Bader charges (16 atoms, 360 k-points): 17 s on 16 vCPUs (AMD EPYC)."]}}